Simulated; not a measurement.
{"series": "Adsorption of the hydrogen halides on Si(100)-(2×1), with one F on each dimer atom, beyond DFT", "what_changes": "the halogen", "about": "These values are gathered from the members' own records, and the series may have further members that aren't given here. A pair of members is compared in the methods that have both. The methods disagree on it if two put it in opposite orders, each by more than any stated margin, and it's otherwise too close to tell if one is within that margin. Signs are counted likewise. A percentage is null where the mean size is within the margin. Agreement between methods doesn't show that they're right.", "quantities": [{"quantity": "adsorption energy, in eV", "methods_and_checks": ["Plane-wave PAW DFT, with one adsorbate in a periodic slab's cell. A learned potential proposed the poses, r²SCAN+rVV10 relaxed the best, and the other functionals took its lowest structure, which they relaxed again on metals and left as it was elsewhere, so another form may be lower in them. Each value is for the lowest structure found in which the adsorbate stays whole, counted from the clean slab and the free adsorbate, and is negative for binding. A member that reacted in every start, or in effect in its lowest structure, is missing. Reactions weren't searched for and no barrier was calculated, so a member with no remark on a lower product may be only metastable too. Members can also differ in their cell, as each one's coverage shows, and unlike surfaces in their slab's thickness and in how fully they're ended. The methods beyond DFT are single points on r²SCAN+rVV10's structures. The RPA takes the whole slab and PBEsol's orbitals, and rSE adds renormalised single excitations. A CCSD(T)-corrected value is RPA+rSE's on the slab, or failing that r²SCAN+rVV10's, plus CCSD(T)'s difference from it on a capped cluster."], "members": [{"member": "HF", "note": "0.8 per nm²; hydrogen-bonded; in r²SCAN+rVV10 its class is unchecked against measurements; in CCSD(T) its class is unchecked against measurements", "CCSD(T)-corrected": -0.33, "RPA+rSE": -0.38, "RPA": -0.27, "r²SCAN+rVV10": -0.42, "rev-vdW-DF2": -0.34, "RPBE-D3": -0.25, "HSE06-D3": -0.32, "ωB97M-V": -0.41}, {"member": "HCl", "note": "0.8 per nm²; hydrogen-bonded; in r²SCAN+rVV10 its class is unchecked against measurements; in CCSD(T) its class is unchecked against measurements", "CCSD(T)-corrected": -0.19, "RPA+rSE": -0.24, "RPA": -0.12, "r²SCAN+rVV10": -0.24, "rev-vdW-DF2": -0.19, "RPBE-D3": -0.1, "HSE06-D3": -0.22, "ωB97M-V": -0.26}], "agreement": {"margin": 0.05, "all methods": {"on_each_member's_sign": {"agree": 2, "disagree": 0}, "on_each_pair's_order": {"agree": 1, "disagree": 0}}, "RPA+rSE against CCSD(T)-corrected": {"on_each_member's_sign": {"agree": 2, "disagree": 0}, "on_each_pair's_order": {"agree": 1, "disagree": 0}, "mean_difference": -0.05, "mean_absolute_difference_as_percent_of_the_mean_size": 19.2, "mean_absolute_difference_in_changes_between_members_as_percent_of_their_mean_size": 0.0}, "RPA against CCSD(T)-corrected": {"on_each_member's_sign": {"agree": 2, "disagree": 0}, "on_each_pair's_order": {"agree": 1, "disagree": 0}, "mean_difference": 0.065, "mean_absolute_difference_as_percent_of_the_mean_size": 25.0, "mean_absolute_difference_in_changes_between_members_as_percent_of_their_mean_size": 7.1}, "r²SCAN+rVV10 against CCSD(T)-corrected": {"on_each_member's_sign": {"agree": 2, "disagree": 0}, "on_each_pair's_order": {"agree": 1, "disagree": 0}, "mean_difference": -0.07, "mean_absolute_difference_as_percent_of_the_mean_size": 26.9, "mean_absolute_difference_in_changes_between_members_as_percent_of_their_mean_size": 28.6}, "rev-vdW-DF2 against CCSD(T)-corrected": {"on_each_member's_sign": {"agree": 2, "disagree": 0}, "on_each_pair's_order": {"agree": 1, "disagree": 0}, "mean_difference": -0.005, "mean_absolute_difference_as_percent_of_the_mean_size": 1.9, "mean_absolute_difference_in_changes_between_members_as_percent_of_their_mean_size": 7.1}, "RPBE-D3 against CCSD(T)-corrected": {"on_each_member's_sign": {"agree": 2, "disagree": 0}, "on_each_pair's_order": {"agree": 1, "disagree": 0}, "mean_difference": 0.085, "mean_absolute_difference_as_percent_of_the_mean_size": 32.7, "mean_absolute_difference_in_changes_between_members_as_percent_of_their_mean_size": 7.1}, "HSE06-D3 against CCSD(T)-corrected": {"on_each_member's_sign": {"agree": 2, "disagree": 0}, "on_each_pair's_order": {"agree": 1, "disagree": 0}, "mean_difference": -0.01, "mean_absolute_difference_as_percent_of_the_mean_size": 7.7, "mean_absolute_difference_in_changes_between_members_as_percent_of_their_mean_size": 28.6}, "ωB97M-V against CCSD(T)-corrected": {"on_each_member's_sign": {"agree": 2, "disagree": 0}, "on_each_pair's_order": {"agree": 1, "disagree": 0}, "mean_difference": -0.075, "mean_absolute_difference_as_percent_of_the_mean_size": 28.8, "mean_absolute_difference_in_changes_between_members_as_percent_of_their_mean_size": 7.1}}}]}